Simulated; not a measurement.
{"title": "He dissolved in RhSi, between its sites and at its vacancies", "series": ["He in silicides, at vacancies", "He in silicides, between the sites", "Light impurities in RhSi, at Rh vacancies", "Light impurities in RhSi, at Si vacancies", "Light impurities in RhSi, between the sites"], "method": "Plane-wave PAW DFT in VASP 6.6.1, in a neutral periodic cell of the ideal crystal, of fixed size, with no spin–orbit coupling. The supercells have no spin, though PBEsol tested the guest's main structures for a moment. The learned potentials PET-MAD-S 1.6 and PET-OMAD-S 1.0 proposed structures and shaped the optimiser's steps, and give none of the values. r²SCAN relaxed them with quicker settings: a coarse 2×2×2 k-mesh, a smearing of 0.2 eV, a cutoff of 400 eV, and softer PAW datasets, some with fewer semicore shells. Those also gave the guest's force constants, by central differences with the host held still. Its final energies are single points at 500 eV, with the recommended or harder datasets, on a 5×5×5 mesh in the coarse mesh's density (Harris's energy), extrapolated from a smearing of 0.1 eV to none. For those each structure was given any symmetry that it had within 0.1 Å, and stretched to those datasets' lattice, which was relaxed at 800 eV. r²SCAN+rVV10, PBEsol and RPBE gave single points at those structures on the coarse mesh, stretched to each one's own lattice (for r²SCAN+rVV10 only to first order, by the pressure), and take r²SCAN's correction for the mesh and its force constants. Each relaxed its own gases and elements.", "search": "Each potential relaxed the guest from starts all over the crystal and within 2.8 Å of each vacancy, and shook the lowest forms. Forms with a neighbour of another element in the vacancy, and the guest at that neighbour's site, were also sought. r²SCAN screened the unlike low ones by single points, and relaxed the likeliest. A lower form can be missed, and the guest meets no other defect or guest. Twenty random cases were searched again, harder and from another seed but with the same potentials. They gave no lower interstitial, and one trap that was 0.04 eV lower. ", "definitions": "A solution energy is that of putting one guest atom in the crystal, in the lowest form found, and is positive where that costs energy. It's static unless it has the zero-point energies, of the guest and the gas alone. At a vacancy the guest may take the empty site or lie beside it, and the removed atom joins its own pure element (face-centred cubic Rh; diamond-cubic Si), so those energies are lower in a crystal that is poor in that element, and the sites are not for one equilibrium. A binding energy is that gained when an interstitial guest meets a vacancy that is already there. A solubility is the guests per host atom in equilibrium with 1 bar of each named gas, for an ideal gas and guests that don't meet. Above about −2 it only says how far the guest's activity must fall for the solution to be dilute, and any compound that the guest forms with the host would cap it. Values at a temperature count the guest's own harmonic vibrations and its equivalent places, but not the host's vibrations, expansion, melting or changes of phase, which can be worth a decade or two. A relaxation volume is the defect's swelling of the crystal at a fixed shape: the rise in the cell's pressure times its volume, over the bulk modulus for an even scaling of the perfect crystal. A free crystal's can differ much where the crystal is anisotropic or its atoms shift under pressure, and a small one even in sign. The strain energy is roughly what the even swelling would release, and hasn't been taken off.", "known_errors": "We found no sound measurement for this sort of guest and host, so these values are unchecked. In tests, a still finer mesh moved solution and binding energies by up to 0.07 eV (6%) in eight cases, harder datasets at 600 eV by up to 0.04 eV (1%) in six, and a self-consistent density moved five solution energies by up to 0.03 eV (1%). Seventeen metals' vacancies were within 3% of a second program's. The fine mesh's own correction can be 0.6 eV (20 to 60%), so the other methods, which borrow it, aren't wholly independent. The cell's size wasn't tested. Relaxation volumes come from the coarse mesh, and were up to 12% off for five interstitials, and probably about 20% for copper's vacancy, though one doubtful test gave 50%.", "host": {"name": "RhSi", "structure": "MnP type", "space_group": "Pnma (62)", "r²SCAN lattice constants, Å": [5.548, 3.093, 6.38], "r²SCAN bulk modulus, under a uniform stretch with no relaxation, GPa": 228, "supercell": "96 sites, about 11 Å or more from their images", "formation energy, eV per atom": {"r²SCAN": -0.84, "r²SCAN+rVV10": -0.85, "PBEsol": -0.89, "RPBE": -0.8}, "r²SCAN mean Bader charges, e": {"Rh": -0.83, "Si": 0.83}}, "forms": {"as an interstitial": {"solution energy, eV": {"from He gas": {"static": {"r²SCAN": 3.79, "r²SCAN+rVV10": 3.78, "PBEsol": 3.59, "RPBE": 3.76}, "with zero-point energies": {"r²SCAN": 3.92, "r²SCAN+rVV10": 3.91, "PBEsol": 3.72, "RPBE": 3.89}}}, "agreement": "r²SCAN, r²SCAN+rVV10, PBEsol and RPBE put the static solution energy from He gas from 3.59 to 3.79 eV, a spread of 5% of r²SCAN's value.", "log₁₀ of the solubility in this form": {"under He": {"100 °C": {"r²SCAN": -58.9, "r²SCAN+rVV10": -58.8, "PBEsol": -56.2, "RPBE": -58.5}, "400 °C": {"r²SCAN": -35.7, "r²SCAN+rVV10": -35.6, "PBEsol": -34.2, "RPBE": -35.5}, "800 °C": {"r²SCAN": -24.9, "r²SCAN+rVV10": -24.9, "PBEsol": -24.0, "RPBE": -24.8}}}, "r²SCAN's lowest form": {"form": "The guest lies 1.86 Å from the nearest site, which is one of Si.", "guest's nearest atoms' distances, Å": {"Si": [2.01, 2.01, 2.28, 2.32], "Rh": [2.36, 2.36, 2.43, 2.43, 2.48]}, "guest's Bader charge, e": -0.15, "guest's Bader volume, Å³": 3.6, "quanta of the guest's vibrations, meV": [74, 89, 98], "relaxation volume, Å³": 5.7, "strain energy of the fixed cell, eV": 0.02, "atoms around the guest (x y z from it, Å)": "Si -0.28 1.69 1.05; Si -0.28 -1.69 1.05; Si 0.51 0.00 -2.22; Si -2.31 0.00 0.24; Rh 1.53 1.66 -0.68; Rh 1.53 -1.66 -0.68; Rh -1.28 1.63 -1.27; Rh -1.28 -1.63 -1.27; Rh 1.51 0.00 1.96; Rh -1.26 0.00 2.49; Si 3.22 0.00 0.25"}}, "at the Rh vacancy": {"lone vacancy's formation energy, eV": {"r²SCAN": 2.95, "r²SCAN+rVV10": 3.01, "PBEsol": 2.87, "RPBE": 2.73}, "solution energy, with the making of the vacancy, eV": {"from He gas": {"static": {"r²SCAN": 4.51, "r²SCAN+rVV10": 4.55, "PBEsol": 4.31, "RPBE": 4.34}, "with zero-point energies": {"r²SCAN": 4.61, "r²SCAN+rVV10": 4.65, "PBEsol": 4.41, "RPBE": 4.44}}}, "binding energy, eV": {"static": {"r²SCAN": 2.23, "r²SCAN+rVV10": 2.24, "PBEsol": 2.16, "RPBE": 2.15}, "with zero-point energies": {"r²SCAN": 2.26, "r²SCAN+rVV10": 2.27, "PBEsol": 2.19, "RPBE": 2.18}}, "agreement": "r²SCAN, r²SCAN+rVV10, PBEsol and RPBE put the static binding energy from 2.15 to 2.24 eV, a spread of 4% of r²SCAN's value.", "log₁₀ of the vacancies per host atom that would trap half of the guests": {"100 °C": {"r²SCAN": -31.0, "r²SCAN+rVV10": -31.1, "PBEsol": -29.9, "RPBE": -29.9}, "400 °C": {"r²SCAN": -17.4, "r²SCAN+rVV10": -17.5, "PBEsol": -16.8, "RPBE": -16.8}, "800 °C": {"r²SCAN": -11.2, "r²SCAN+rVV10": -11.2, "PBEsol": -10.8, "RPBE": -10.8}}, "in r²SCAN": {"form": "The guest is on a site of Rh, 0.14 Å from its centre.", "guest's nearest atoms' distances, Å": {"Si": [2.38, 2.44, 2.44, 2.51, 2.51, 2.66], "Rh": [2.81, 2.86, 2.87, 2.87]}, "guest's Bader charge, e": -0.12, "guest's Bader volume, Å³": 5.2, "quanta of the guest's vibrations, meV": [51, 70, 80], "relaxation volume, Å³": -0.1, "strain energy of the fixed cell, eV": 0.0, "atoms around the guest (x y z from it, Å)": "Si -1.82 0.00 -1.54; Si 1.70 -1.57 -0.77; Si 1.70 1.57 -0.77; Si -1.09 1.54 1.65; Si -1.09 -1.54 1.65; Si 1.04 0.00 2.45; Rh 2.71 0.00 0.75; Rh -2.76 0.00 0.76; Rh -0.07 1.55 -2.42; Rh -0.07 -1.55 -2.42; Rh -0.03 -3.12 0.15; Rh -0.03 3.12 0.15"}}, "at the Si vacancy": {"lone vacancy's formation energy, eV": {"r²SCAN": 3.05, "r²SCAN+rVV10": 3.2, "PBEsol": 3.27, "RPBE": 2.77}, "solution energy, with the making of the vacancy, eV": {"from He gas": {"static": {"r²SCAN": 4.35, "r²SCAN+rVV10": 4.49, "PBEsol": 4.62, "RPBE": 4.27}, "with zero-point energies": {"r²SCAN": 4.42, "r²SCAN+rVV10": 4.56, "PBEsol": 4.69, "RPBE": 4.34}}}, "binding energy, eV": {"static": {"r²SCAN": 2.48, "r²SCAN+rVV10": 2.49, "PBEsol": 2.25, "RPBE": 2.26}, "with zero-point energies": {"r²SCAN": 2.54, "r²SCAN+rVV10": 2.55, "PBEsol": 2.31, "RPBE": 2.32}}, "agreement": "r²SCAN, r²SCAN+rVV10, PBEsol and RPBE put the static binding energy from 2.25 to 2.49 eV, a spread of 10% of r²SCAN's value.", "log₁₀ of the vacancies per host atom that would trap half of the guests": {"100 °C": {"r²SCAN": -34.9, "r²SCAN+rVV10": -35.0, "PBEsol": -31.7, "RPBE": -31.9}, "400 °C": {"r²SCAN": -19.8, "r²SCAN+rVV10": -19.9, "PBEsol": -18.0, "RPBE": -18.1}, "800 °C": {"r²SCAN": -12.8, "r²SCAN+rVV10": -12.9, "PBEsol": -11.7, "RPBE": -11.8}}, "in r²SCAN": {"form": "The guest is on a site of Si, 0.48 Å from its centre.", "guest's nearest atoms' distances, Å": {"Rh": [2.07, 2.52, 2.52, 2.56]}, "guest's Bader charge, e": -0.07, "guest's Bader volume, Å³": 5.3, "quanta of the guest's vibrations, meV": [38, 47, 55], "relaxation volume, Å³": 0.0, "strain energy of the fixed cell, eV": 0.0, "atoms around the guest (x y z from it, Å)": "Rh 1.44 0.00 -1.49; Rh 1.37 1.68 1.28; Rh 1.37 -1.68 1.28; Rh -1.46 0.00 -2.11; Si -2.41 -1.45 -0.40; Si -2.41 1.45 -0.40; Rh -1.48 1.54 1.87; Rh -1.48 -1.54 1.87; Si -0.40 -3.01 0.30; Si -0.40 3.01 0.30; Si 0.32 1.53 -2.95; Si 0.32 -1.53 -2.95"}}}, "run_times": ["a perfect crystal, relaxed in r²SCAN in VASP, 4 runs (1 to 8 atoms): 74 to 798 s each on 32 vCPUs (AMD EPYC, Intel Xeon).", "a perfect crystal, relaxed in PBEsol in VASP, 3 runs (1 to 8 atoms): 35 to 871 s each on 32 vCPUs (AMD EPYC).", "a perfect crystal, relaxed in RPBE in VASP, 3 runs (1 to 8 atoms): 33 to 581 s each on 32 vCPUs (AMD EPYC, Intel Xeon).", "a perfect crystal, relaxed in r²SCAN+rVV10 in VASP, 3 runs (1 to 8 atoms): 77 to 952 s each on 32 vCPUs (AMD EPYC).", "a reference gas, relaxed in r²SCAN in VASP, with its vibrations (1 atoms): 48 s on 16 vCPUs (AMD EPYC).", "a reference gas, relaxed in PBEsol in VASP, with its vibrations (1 atoms): 33 s on 16 vCPUs (AMD EPYC).", "a reference gas, relaxed in RPBE in VASP, with its vibrations (1 atoms): 43 s on 16 vCPUs (AMD EPYC).", "a reference gas, relaxed in r²SCAN+rVV10 in VASP, with its vibrations (1 atoms): 65 s on 16 vCPUs (AMD EPYC).", "single points in r²SCAN and r²SCAN+rVV10 in VASP, with Bader charges by critic2, and r²SCAN's levels on the fine mesh, 11 runs (95 to 97 atoms): 2,313 to 7,488 s each on 32 vCPUs (AMD EPYC, Intel Xeon).", "a PBEsol single point in VASP, on the coarse mesh, 11 runs (95 to 97 atoms): 358 to 682 s each on 16 vCPUs (AMD EPYC, Intel Xeon).", "a RPBE single point in VASP, on the coarse mesh, 11 runs (95 to 97 atoms): 444 to 878 s each on 16 vCPUs (AMD EPYC, Intel Xeon).", "a search for forms and paths with the learned potential PET-MAD-S 1.6, which only proposes structures (97 atoms): 722 s on 8 vCPUs (AMD EPYC).", "a search for forms and paths with the learned potential PET-OMAD-S 1.0, which only proposes structures (97 atoms): 641 s on 8 vCPUs (AMD EPYC).", "the choice of the next runs, with any further paths from the learned potential PET-MAD-S 1.6, 10 runs: 1 to 34 s each on 4 vCPUs (AMD EPYC, Intel Xeon).", "a r²SCAN single point in VASP, to screen a proposed structure, 28 runs (95 to 97 atoms): 285 to 655 s each on 16 vCPUs (AMD EPYC, Intel Xeon).", "a r²SCAN relaxation in VASP, with the guest's force constants, 6 runs (96 to 97 atoms): 886 to 1,627 s each on 32 vCPUs (AMD EPYC, Intel Xeon).", "a r²SCAN search for a saddle in VASP, with the guest's force constants and a descent to its ends, 7 runs (97 atoms): 786 to 4,375 s each on 32 vCPUs (AMD EPYC, Intel Xeon).", "a r²SCAN search for a saddle in VASP, from an elastic band, with the guest's force constants and a descent to its ends (97 atoms): 1,166 s on 32 vCPUs (AMD EPYC).", "PBEsol single points in VASP, with and without spin, 4 runs (96 to 97 atoms): 1,017 to 1,319 s each on 16 vCPUs (AMD EPYC, Intel Xeon).", "a search for single sites' forms with the learned potential PET-MAD-S 1.6, which only proposes structures, 2 runs (95 atoms): 319 to 357 s each on 4 vCPUs (AMD EPYC).", "a search for single sites' forms with the learned potential PET-OMat-S 1.0, which only proposes structures, 2 runs (95 atoms): 219 to 347 s each on 4 vCPUs (AMD EPYC).", "a r²SCAN relaxation in VASP, 2 runs (95 atoms): 449 to 1,461 s each on 32 vCPUs (AMD EPYC, Intel Xeon).", "a search for the guest's forms at a vacancy with the learned potential PET-MAD-S 1.6, which only proposes structures, 4 runs (96 atoms): 184 to 596 s each on 8 vCPUs (AMD EPYC).", "a search for the guest's forms at a vacancy with the learned potential PET-OMAD-S 1.0, which only proposes structures, 2 runs (96 atoms): 147 to 171 s each on 8 vCPUs (AMD EPYC)."]}